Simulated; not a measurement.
{"series": "Ordered monolayers: R–C≡CH → RCC* + ½ H₂; bare Mo(110); 4.77 molecules per nm²", "what_changes": "the tail", "about": "These values are gathered from the members' own records, and the series may have further members that aren't given here. A pair of members is compared in the methods that have both. The methods disagree on it if two put it in opposite orders, each by more than any stated margin, and it's otherwise too close to tell if one is within that margin. Signs are counted likewise. A percentage is null where the mean size is within the margin. Agreement between methods doesn't show that they're right.", "quantities": [{"quantity": "the energy of the equation, per molecule, in eV", "methods_and_checks": ["Plane-wave PAW DFT in VASP 6.6.1, at 0 K with no vibrations. rev-vdW-DF2 relaxed the structures, and r²SCAN+rVV10, optB88-vdW and BEEF-vdW are single points on those. These calculations missed our marks against measured monolayers, as their changes of work function are off by 69 to 87%, mostly too negative, and their energies are unchecked. A second, harder search of 55 random layers found a packing over 0.1 eV lower for 3 of them, by up to 0.3 eV (16%). It moved their changes of work function, which depend strongly on the packing, by about 0.14 eV (12%) on average, and by up to 1.6 eV."], "members": [{"member": "R = butyl", "rev-vdW-DF2": -3.61, "r²SCAN+rVV10": -3.88, "optB88-vdW": -3.56, "BEEF-vdW": -3.08}, {"member": "R = phenyl", "rev-vdW-DF2": -3.65, "r²SCAN+rVV10": -3.94, "optB88-vdW": -3.6, "BEEF-vdW": -3.04}, {"member": "R = octyl", "rev-vdW-DF2": -3.96, "r²SCAN+rVV10": -4.24, "optB88-vdW": -4.05, "BEEF-vdW": -3.35}, {"member": "R = dodecyl", "rev-vdW-DF2": -4.3, "r²SCAN+rVV10": -4.57, "optB88-vdW": -4.53, "BEEF-vdW": -3.67}, {"member": "R = octadecyl", "rev-vdW-DF2": -4.83, "r²SCAN+rVV10": -5.1, "optB88-vdW": -5.28, "BEEF-vdW": -4.1}], "agreement": {"margin": 0.1, "all methods": {"on_each_member's_sign": {"agree": 5, "disagree": 0}, "on_each_pair's_order": {"agree": 9, "disagree": 0, "too_close_to_tell": 1}}, "r²SCAN+rVV10 against rev-vdW-DF2": {"on_each_member's_sign": {"agree": 5, "disagree": 0}, "on_each_pair's_order": {"agree": 9, "disagree": 0, "too_close_to_tell": 1}, "mean_difference": -0.276, "mean_absolute_difference_as_percent_of_the_mean_size": 6.8, "mean_absolute_difference_in_changes_between_members_as_percent_of_their_mean_size": 1.6}, "optB88-vdW against rev-vdW-DF2": {"on_each_member's_sign": {"agree": 5, "disagree": 0}, "on_each_pair's_order": {"agree": 9, "disagree": 0, "too_close_to_tell": 1}, "mean_difference": -0.134, "mean_absolute_difference_as_percent_of_the_mean_size": 4.3, "mean_absolute_difference_in_changes_between_members_as_percent_of_their_mean_size": 41.4}, "BEEF-vdW against rev-vdW-DF2": {"on_each_member's_sign": {"agree": 5, "disagree": 0}, "on_each_pair's_order": {"agree": 9, "disagree": 0, "too_close_to_tell": 1}, "mean_difference": 0.622, "mean_absolute_difference_as_percent_of_the_mean_size": 15.3, "mean_absolute_difference_in_changes_between_members_as_percent_of_their_mean_size": 13.6}}}, {"quantity": "the change of work function, in eV", "methods_and_checks": ["Plane-wave PAW DFT in VASP 6.6.1, at 0 K with no vibrations. rev-vdW-DF2 relaxed the structures, and r²SCAN+rVV10, optB88-vdW and BEEF-vdW are single points on those. These calculations missed our marks against measured monolayers, as their changes of work function are off by 69 to 87%, mostly too negative, and their energies are unchecked. A second, harder search of 55 random layers found a packing over 0.1 eV lower for 3 of them, by up to 0.3 eV (16%). It moved their changes of work function, which depend strongly on the packing, by about 0.14 eV (12%) on average, and by up to 1.6 eV."], "members": [{"member": "R = butyl", "rev-vdW-DF2": -0.9, "r²SCAN+rVV10": -0.92, "optB88-vdW": -0.85, "BEEF-vdW": -0.75}, {"member": "R = phenyl", "rev-vdW-DF2": -0.77, "r²SCAN+rVV10": -0.76, "optB88-vdW": -0.72, "BEEF-vdW": -0.61}, {"member": "R = octyl", "rev-vdW-DF2": -0.91, "r²SCAN+rVV10": -0.94, "optB88-vdW": -0.87, "BEEF-vdW": -0.75}, {"member": "R = dodecyl", "rev-vdW-DF2": -0.86, "r²SCAN+rVV10": -0.88, "optB88-vdW": -0.81, "BEEF-vdW": -0.7}, {"member": "R = octadecyl", "rev-vdW-DF2": -0.86, "r²SCAN+rVV10": -0.88, "optB88-vdW": -0.82, "BEEF-vdW": -0.7}], "agreement": {"margin": 0.3, "all methods": {"on_each_member's_sign": {"agree": 5, "disagree": 0}, "on_each_pair's_order": {"agree": 0, "disagree": 0, "too_close_to_tell": 10}}, "r²SCAN+rVV10 against rev-vdW-DF2": {"on_each_member's_sign": {"agree": 5, "disagree": 0}, "on_each_pair's_order": {"agree": 0, "disagree": 0, "too_close_to_tell": 10}, "mean_difference": -0.016, "mean_absolute_difference_as_percent_of_the_mean_size": 2.3, "mean_absolute_difference_in_changes_between_members_as_percent_of_their_mean_size": null}, "optB88-vdW against rev-vdW-DF2": {"on_each_member's_sign": {"agree": 5, "disagree": 0}, "on_each_pair's_order": {"agree": 0, "disagree": 0, "too_close_to_tell": 10}, "mean_difference": 0.046, "mean_absolute_difference_as_percent_of_the_mean_size": 5.3, "mean_absolute_difference_in_changes_between_members_as_percent_of_their_mean_size": null}, "BEEF-vdW against rev-vdW-DF2": {"on_each_member's_sign": {"agree": 5, "disagree": 0}, "on_each_pair's_order": {"agree": 0, "disagree": 0, "too_close_to_tell": 10}, "mean_difference": 0.158, "mean_absolute_difference_as_percent_of_the_mean_size": 18.4, "mean_absolute_difference_in_changes_between_members_as_percent_of_their_mean_size": null}}}]}